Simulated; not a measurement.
{"material": "P6/mmm LaZn₅(10-10) on I-42m Cu₂CdSnS₄(001)", "family": "metals on semiconductors and insulators", "design": {"substrate": "Cu2CdSnS4", "film": "LaZn5", "fit": 1}, "method": "One abrupt interface between two stoichiometric slabs in vacuum, at 0 K, with the film strained to the substrate. Each crystal was relaxed beforehand in r²SCAN+rVV10 in VASP. The learned potential PET-MAD ranked its faces and endings, and with D3 chose the arrangement, and but for a ferromagnet set the film's thinning and inner displacements and each slab's far face, which DFT holds as they are. r²SCAN+rVV10 in our DFT code (PAW, 480 eV, dipole correction) relaxed up to 6 Å on each side of the interface, and the same atoms of each slab alone, for up to three pairs of endings. The values are those of the pair with the highest work of separation less what its two cuts cost in the potential. Band edges are those of the unstrained bulk crystals in HSE06, plus any spin–orbit shift from r²SCAN in VASP, lined up by the atoms' potentials in each slab's middle, and followed to the interface along any field there.", "check_against_measurements": {"summary": "The barriers were compared with published measurements on 249 pairs, whatever face was measured and with a pair's two barriers related by its measured gap, and were 0.45 eV off for electrons and 0.53 for holes (root mean square), with the largest misses on wide gaps. Their differences between two substrates under one metal beat predicting none, though for electrons only narrowly without the gaps of over 5 eV, but those between two metals on one substrate didn't: they were 0.44 eV off against 0.38, though 70% of those measured at 0.2 eV or more had the right sign. The works were compared with those of 62 pairs, mostly from liquid drops on ceramics or glass and then raised by 28% (the median by which the solid metals' calculated surface energies exceed their liquids' measured surface tensions), and were 0.76 J/m² too high on average, most of all on nitrides, SiC and diamond, and their differences were worse than predicting none (1.04 against 0.54 J/m²). The dipole is unchecked. Where two metals' barriers were calculated to differ by 0.65 eV or more, the measured difference was typically a third of that, so a ranking of metals is the calculation's, and may not hold in real contacts. The 25 electron barriers that were calculated at 0.6 eV or less, with 1.5 eV or more for holes, were 0.5 eV too low on average. About a fifth of the library was added after this comparison: most of its magnets, ordered alloys and semimetals, every crystal of over 24 atoms, and those with Pr, Nd or a noble gas. Eleven electron barriers with those metals, seven of them Cr's, were then 0.77 eV off, or 0.43 without Cr on BN, which was 2.2 eV too low. Three more were stopped unfinished.", "properties": {"electron barrier": {"bar": "missed, with an error in a change of substrate of 0.63 eV, against a bar of 0.40 and 1.31 for predicting no change", "least_change_taken_as_resolved": "0.65 eV"}, "hole barrier": {"bar": "missed, with an error in a change of substrate of 0.80 eV, against a bar of 0.40 and 1.71 for predicting no change", "least_change_taken_as_resolved": "0.8 eV"}}, "failed": {"a barrier's change between two metals on one substrate": "an error of 0.44 eV, against a bar of 0.40 and 0.38 for predicting no change", "work of separation": "an error in a change of 1.04 J/m², against a bar of 0.45 and 0.54 for predicting no change"}}, "warnings": ["Nothing tests whether the two crystals would react, or whether this interface could be grown. Other faces, endings or oxygen contents can give very different values."], "caution": "Some of these results are doubtful; see the notes after them.", "substrate": {"formula": "Cu2CdSnS4", "space_group": "I-42m", "lattice_lengths_A": [5.559, 5.559, 10.857], "face": "(001)", "cells_in_the_ending": 1, "outer_planes_before_relaxing": "Cu, S₂ at 1.2 Å, CdSn at 2.7 Å", "hse06_gap_eV": 1.07, "spin_orbit_coupling_included": true, "bare_ionisation_energy_eV": 5.59, "bare_electron_affinity_eV": 4.52}, "film": {"formula": "LaZn5", "space_group": "P6/mmm", "lattice_lengths_A": [5.41, 5.41, 4.183], "face": "(10-10)", "cells_in_the_ending": 1, "outer_planes_before_relaxing": "LaZn, Zn at 1.6 Å, Zn₂ at 2.3 Å", "bare_work_function_eV": 3.1}, "fit": "4 cells of LaZn₅(10-10) on 3 of Cu₂CdSnS₄(001), with [1-210] along [100], in 92.7 Å² and 192 atoms; the film is strained by +2.8% and −0.3% in the plane and −1.0% along its normal", "values": {"electron_barrier_eV": 0.32, "hole_barrier_eV": 0.75, "work_of_separation_J_per_m2": 1.89, "shortest_distance_across_A": 2.39, "interface_dipole_eV": -1.73}, "standard_errors": {}, "definitions": {"electron_barrier_eV": "The substrate's conduction edge less the Fermi level.", "hole_barrier_eV": "The Fermi level less the substrate's valence edge.", "work_of_separation_J_per_m2": "The energy to part the interface into two relaxed slabs, with the film still strained.", "shortest_distance_across_A": "The shortest distance between an atom of the substrate and one of the film.", "interface_dipole_eV": "How far joining raises the film's levels against the substrate's, from where a common vacuum level puts them."}, "search": ["the learned potential PET-MAD, with D3's dispersion, relaxed 30 placings of 3 pairs of endings, and has a work of separation of 2.06 J/m² for this one", "Cu₂CdSnS₄ ends, before relaxing and in one cell of its face, in Cu, S₂ at 1.2 Å, CdSn at 2.7 Å", "LaZn₅ ends, before relaxing and in one cell of its face, in LaZn, Zn at 1.6 Å, Zn₂ at 2.3 Å"], "other_endings": ["in the same DFT with LaZn₅ ending in Zn, LaZn at 1.6 Å, which ranks 0.13 J/m² behind: electron barrier 0.43 eV, hole barrier 0.64 eV, dipole −0.86 eV and work of separation 1.86 J/m²", "in the same DFT with LaZn₅ ending in Zn, Zn₂ at 0.8 Å, Zn at 1.6 Å, which ranks 0.83 J/m² behind: electron barrier −0.11 eV, hole barrier 1.18 eV, dipole −0.19 eV and work of separation 1.07 J/m²"], "bonding": "shortest distance across 2.39 Å (Zn–S, the film's atom first); contacts within 1.17 times their covalent radii and 0.7 Å of both atoms' shortest: Zn–S 6.5 per nm² at 2.39–2.58 Å, Zn–Cu 4.3 per nm² at 2.46–2.81 Å, La–S 11.9 per nm² at 2.76–3.18 Å, La–Cu 3.2 per nm² at 2.97–3.19 Å", "structure": {"cell_A": [[5.559, 0.0, 0.0], [0.0, 16.677, 0.0], [0.0, 0.0, 53.76]], "symbols": "Cu S S Cd Sn S S Cu Cu S S Cd Sn S S Cu Cu S S Cd Sn S S Cu Cu S S Cd Sn S S Cu Cu S S Cd Sn S S Cu Cu S S Cd Sn S S Cu Cu S S Cd Sn S S Cu Cu S S Cd Sn S S Cu Cu S S Cd Sn S S Cu Cu S S Cd Sn S S Cu Cu S S Cd Sn S S Cu Cu S S Cd Sn S S Cu Cu S S Cd Sn S S Cu Cu S S Cd Sn S S Cu Cu S S Cd Sn S S Cu Zn Zn Zn Zn La Zn Zn Zn Zn Zn La Zn Zn Zn Zn Zn La Zn Zn Zn Zn Zn La Zn Zn Zn Zn Zn La Zn Zn Zn Zn Zn La Zn Zn Zn Zn Zn La Zn Zn Zn Zn Zn La Zn Zn Zn Zn Zn La Zn Zn Zn Zn Zn La Zn Zn Zn Zn Zn La Zn Zn Zn Zn Zn La Zn", "substrate_atoms": 120, "positions_from_the_learned_potential_A": [[0.0, 2.79, 7.23], [4.01, 1.35, 7.31], [1.57, 4.21, 7.31], [0.0, 5.56, 8.81], [2.78, 2.78, 8.84], [1.44, 1.43, 10.37], [4.13, 4.12, 10.37], [2.78, 5.55, 11.54], [0.0, 2.77, 11.54], [1.34, 4.22, 12.74], [4.22, 1.34, 12.74], [2.78, 2.78, 14.26], [5.56, 5.56, 14.26], [4.22, 4.22, 15.78], [1.34, 1.34, 15.78], [5.56, 2.78, 16.98], [2.78, 5.56, 16.98], [4.12, 1.44, 18.17], [1.44, 4.12, 18.17], [5.56, 5.56, 19.69], [2.78, 2.78, 19.69], [1.44, 1.44, 21.21], [4.12, 4.12, 21.21], [2.78, 5.56, 22.4], [5.56, 2.78, 22.4], [1.34, 4.22, 23.6], [4.22, 1.34, 23.6], [2.78, 2.78, 25.12], [5.56, 5.56, 25.12], [4.22, 4.22, 26.64], [1.34, 1.34, 26.64], [5.52, 2.72, 27.81], [2.8, 5.6, 27.8], [4.06, 1.37, 28.93], [1.45, 4.1, 28.88], [0.13, 0.17, 30.41], [3.14, 3.14, 30.34], [1.43, 2.0, 31.95], [4.26, 4.32, 33.57], [5.15, 3.22, 31.84], [0.0, 8.34, 7.23], [4.01, 6.9, 7.31], [1.57, 9.77, 7.31], [0.0, 11.12, 8.81], [2.78, 8.34, 8.84], [1.44, 6.99, 10.37], [4.13, 9.68, 10.37], [2.78, 11.11, 11.54], [0.0, 8.33, 11.54], [1.34, 9.78, 12.74], [4.22, 6.9, 12.74], [2.78, 8.34, 14.26], [5.56, 11.12, 14.26], [4.22, 9.78, 15.78], [1.34, 6.9, 15.78], [5.56, 8.34, 16.98], [2.78, 11.12, 16.98], [4.12, 7.0, 18.17], [1.44, 9.68, 18.17], [5.56, 11.12, 19.69], [2.78, 8.34, 19.69], [1.44, 7.0, 21.21], [4.12, 9.68, 21.21], [2.78, 11.12, 22.4], [5.56, 8.34, 22.4], [1.34, 9.78, 23.6], [4.22, 6.9, 23.6], [2.78, 8.34, 25.12], [5.56, 11.12, 25.12], [4.22, 9.78, 26.64], [1.34, 6.9, 26.64], [0.0, 8.35, 27.92], [2.68, 11.01, 27.89], [4.01, 7.06, 29.08], [1.45, 9.58, 29.22], [5.37, 5.41, 30.33], [2.85, 8.27, 30.93], [1.29, 6.46, 32.12], [0.15, 10.39, 32.8], [4.22, 8.64, 33.13], [0.0, 13.9, 7.23], [4.01, 12.46, 7.31], [1.57, 15.33, 7.31], [0.0, 16.68, 8.81], [2.78, 13.9, 8.84], [1.44, 12.55, 10.37], [4.13, 15.24, 10.37], [2.78, 16.67, 11.54], [0.0, 13.89, 11.54], [1.34, 15.33, 12.74], [4.22, 12.46, 12.74], [2.78, 13.9, 14.26], [5.56, 16.68, 14.26], [4.22, 15.33, 15.78], [1.34, 12.46, 15.78], [5.56, 13.9, 16.98], [2.78, 16.68, 16.98], [4.12, 12.56, 18.17], [1.44, 15.24, 18.17], [5.56, 16.68, 19.69], [2.78, 13.9, 19.69], [1.44, 12.56, 21.21], [4.12, 15.24, 21.21], [2.78, 16.68, 22.4], [5.56, 13.9, 22.4], [1.34, 15.33, 23.6], [4.22, 12.46, 23.6], [2.78, 13.9, 25.12], [5.56, 16.68, 25.12], [4.22, 15.33, 26.64], [1.34, 12.46, 26.64], [5.53, 13.85, 27.9], [2.76, 16.66, 27.71], [4.03, 12.5, 29.07], [1.47, 15.28, 28.93], [0.32, 11.47, 30.42], [3.27, 14.43, 30.42], [1.29, 13.57, 31.82], [4.32, 0.03, 33.31], [5.1, 14.88, 32.2], [1.47, 0.08, 46.53], [2.78, 2.16, 45.73], [0.17, 2.16, 45.73], [4.25, 0.08, 45.37], [1.47, 0.08, 43.55], [4.25, 2.17, 43.6], [4.25, 0.09, 42.07], [0.09, 2.17, 41.3], [2.87, 2.17, 41.31], [1.47, 0.09, 40.51], [4.25, 0.09, 39.03], [1.46, 2.18, 38.98], [1.46, 0.09, 37.49], [2.82, 2.16, 36.66], [0.16, 2.16, 36.62], [4.27, 0.04, 36.09], [1.51, 0.09, 34.25], [4.23, 2.12, 34.61], [1.47, 4.25, 46.53], [2.78, 6.33, 45.73], [0.17, 6.33, 45.73], [4.25, 4.25, 45.37], [1.47, 4.25, 43.55], [4.25, 6.34, 43.6], [4.25, 4.25, 42.07], [0.09, 6.34, 41.3], [2.87, 6.34, 41.31], [1.47, 4.26, 40.51], [4.25, 4.24, 39.01], [1.47, 6.33, 38.99], [1.47, 4.26, 37.45], [2.84, 6.35, 36.67], [0.15, 6.36, 36.66], [4.28, 4.3, 36.1], [1.49, 4.25, 34.22], [4.24, 6.53, 34.46], [1.47, 8.42, 46.53], [2.78, 10.5, 45.73], [0.17, 10.5, 45.73], [4.25, 8.42, 45.37], [1.47, 8.42, 43.55], [4.25, 10.51, 43.6], [4.25, 8.42, 42.07], [0.09, 10.51, 41.3], [2.87, 10.51, 41.31], [1.47, 8.43, 40.51], [4.25, 8.4, 39.0], [1.44, 10.5, 39.03], [1.47, 8.42, 37.49], [2.8, 10.49, 36.75], [0.08, 10.53, 36.79], [4.29, 8.49, 35.94], [1.5, 8.35, 34.27], [4.05, 10.66, 34.54], [1.47, 12.59, 46.53], [2.78, 14.67, 45.73], [0.17, 14.67, 45.73], [4.25, 12.59, 45.37], [1.47, 12.59, 43.55], [4.25, 14.68, 43.6], [4.25, 12.59, 42.07], [0.09, 14.68, 41.3], [2.87, 14.68, 41.31], [1.47, 12.6, 40.51], [4.26, 12.61, 39.04], [1.46, 14.7, 39.0], [1.5, 12.6, 37.54], [2.78, 14.7, 36.66], [0.12, 14.67, 36.68], [4.18, 12.59, 36.04], [1.34, 12.55, 34.37], [4.17, 14.51, 34.53]], "relaxed_positions_A": [[0.0, 2.79, 7.23], [4.01, 1.35, 7.31], [1.57, 4.21, 7.31], [0.0, 5.56, 8.81], [2.78, 2.78, 8.84], [1.44, 1.43, 10.37], [4.13, 4.12, 10.37], [2.78, 5.55, 11.54], [0.0, 2.77, 11.54], [1.34, 4.22, 12.74], [4.22, 1.34, 12.74], [2.78, 2.78, 14.26], [5.56, 5.56, 14.26], [4.22, 4.22, 15.78], [1.34, 1.34, 15.78], [5.56, 2.78, 16.98], [2.78, 5.56, 16.98], [4.12, 1.44, 18.17], [1.44, 4.12, 18.17], [5.56, 5.56, 19.69], [2.78, 2.78, 19.69], [1.44, 1.44, 21.21], [4.12, 4.12, 21.21], [2.78, 5.56, 22.4], [5.56, 2.78, 22.4], [1.34, 4.22, 23.6], [4.22, 1.34, 23.6], [2.78, 2.78, 25.12], [5.56, 5.56, 25.12], [4.22, 4.22, 26.64], [1.34, 1.34, 26.64], [5.48, 2.7, 27.83], [2.79, 5.59, 27.8], [4.06, 1.32, 28.96], [1.45, 4.07, 28.87], [0.22, 0.22, 30.45], [3.18, 3.17, 30.32], [1.48, 2.07, 31.98], [4.23, 4.35, 33.55], [5.17, 3.2, 31.9], [0.0, 8.34, 7.23], [4.01, 6.9, 7.31], [1.57, 9.77, 7.31], [0.0, 11.12, 8.81], [2.78, 8.34, 8.84], [1.44, 6.99, 10.37], [4.13, 9.68, 10.37], [2.78, 11.11, 11.54], [0.0, 8.33, 11.54], [1.34, 9.78, 12.74], [4.22, 6.9, 12.74], [2.78, 8.34, 14.26], [5.56, 11.12, 14.26], [4.22, 9.78, 15.78], [1.34, 6.9, 15.78], [5.56, 8.34, 16.98], [2.78, 11.12, 16.98], [4.12, 7.0, 18.17], [1.44, 9.68, 18.17], [5.56, 11.12, 19.69], [2.78, 8.34, 19.69], [1.44, 7.0, 21.21], [4.12, 9.68, 21.21], [2.78, 11.12, 22.4], [5.56, 8.34, 22.4], [1.34, 9.78, 23.6], [4.22, 6.9, 23.6], [2.78, 8.34, 25.12], [5.56, 11.12, 25.12], [4.22, 9.78, 26.64], [1.34, 6.9, 26.64], [-0.01, 8.33, 27.9], [2.66, 11.0, 27.87], [4.01, 7.04, 29.09], [1.47, 9.55, 29.22], [5.45, 5.44, 30.3], [2.86, 8.28, 30.94], [1.33, 6.45, 32.1], [0.14, 10.38, 32.76], [4.2, 8.65, 33.14], [0.0, 13.9, 7.23], [4.01, 12.46, 7.31], [1.57, 15.33, 7.31], [0.0, 16.68, 8.81], [2.78, 13.9, 8.84], [1.44, 12.55, 10.37], [4.13, 15.24, 10.37], [2.78, 16.67, 11.54], [0.0, 13.89, 11.54], [1.34, 15.33, 12.74], [4.22, 12.46, 12.74], [2.78, 13.9, 14.26], [5.56, 16.68, 14.26], [4.22, 15.33, 15.78], [1.34, 12.46, 15.78], [5.56, 13.9, 16.98], [2.78, 16.68, 16.98], [4.12, 12.56, 18.17], [1.44, 15.24, 18.17], [5.56, 16.68, 19.69], [2.78, 13.9, 19.69], [1.44, 12.56, 21.21], [4.12, 15.24, 21.21], [2.78, 16.68, 22.4], [5.56, 13.9, 22.4], [1.34, 15.33, 23.6], [4.22, 12.46, 23.6], [2.78, 13.9, 25.12], [5.56, 16.68, 25.12], [4.22, 15.33, 26.64], [1.34, 12.46, 26.64], [5.5, 13.84, 27.9], [2.73, 16.63, 27.72], [4.02, 12.47, 29.05], [1.45, 15.27, 28.95], [0.32, 11.46, 30.38], [3.29, 14.41, 30.42], [1.3, 13.5, 31.8], [4.33, 0.03, 33.17], [5.17, 14.85, 32.22], [1.48, 0.1, 46.65], [2.78, 2.18, 45.84], [0.17, 2.18, 45.85], [4.26, 0.1, 45.48], [1.48, 0.1, 43.67], [4.26, 2.19, 43.72], [4.26, 0.1, 42.18], [0.09, 2.19, 41.42], [2.87, 2.19, 41.42], [1.48, 0.11, 40.62], [4.26, 0.11, 39.15], [1.48, 2.19, 39.06], [1.47, 0.11, 37.54], [2.83, 2.17, 36.68], [0.14, 2.17, 36.7], [4.25, 0.06, 36.14], [1.5, 0.1, 34.24], [4.29, 2.14, 34.6], [1.48, 4.26, 46.65], [2.78, 6.35, 45.84], [0.17, 6.35, 45.85], [4.26, 4.27, 45.48], [1.48, 4.27, 43.67], [4.26, 6.35, 43.72], [4.26, 4.27, 42.18], [0.09, 6.35, 41.42], [2.87, 6.36, 41.42], [1.48, 4.28, 40.62], [4.27, 4.26, 39.1], [1.47, 6.34, 39.05], [1.49, 4.27, 37.52], [2.84, 6.37, 36.71], [0.12, 6.37, 36.7], [4.26, 4.31, 36.12], [1.47, 4.29, 34.25], [4.23, 6.53, 34.5], [1.48, 8.43, 46.65], [2.78, 10.52, 45.84], [0.17, 10.52, 45.85], [4.26, 8.44, 45.48], [1.48, 8.44, 43.67], [4.26, 10.52, 43.72], [4.26, 8.44, 42.18], [0.09, 10.52, 41.42], [2.87, 10.53, 41.42], [1.48, 8.44, 40.62], [4.25, 8.44, 39.07], [1.41, 10.52, 39.08], [1.46, 8.42, 37.54], [2.8, 10.51, 36.76], [0.09, 10.55, 36.78], [4.27, 8.51, 35.95], [1.48, 8.37, 34.3], [4.13, 10.66, 34.56], [1.48, 12.6, 46.65], [2.78, 14.69, 45.84], [0.17, 14.69, 45.85], [4.26, 12.6, 45.48], [1.48, 12.61, 43.67], [4.26, 14.69, 43.72], [4.26, 12.61, 42.18], [0.09, 14.69, 41.42], [2.87, 14.7, 41.42], [1.48, 12.61, 40.62], [4.28, 12.63, 39.1], [1.46, 14.72, 39.07], [1.5, 12.62, 37.58], [2.79, 14.71, 36.69], [0.11, 14.68, 36.75], [4.15, 12.63, 36.03], [1.33, 12.56, 34.39], [4.23, 14.63, 34.56]], "largest_force_eV_per_A": 0.018}, "notes_on_the_results": {"known_limit": "An outer plane is only partly filled on Cu₂CdSnS₄(001) (which keeps Cu of a plane of Cu₂). Such a face's bare levels may be far from a real surface's, and so may the line-up where the crystals hardly bond. The crystals have begun to react or mix, which the values include, where atoms have lost at least half of their shortest bonds to their own crystal and are bonded to the other: 2 S of Cu₂CdSnS₄ (from Sn to Zn) and 1 Cu of Cu₂CdSnS₄ (from S to Zn). Against measurements of liquid metals on crystals with a gap, this method's works of separation did worse than predicting no change. They are those of ideal, clean faces, and can be many times the measured ones, above all on diamond, SiC and nitrides. Where a line on other endings gives only their values, their warnings weren't printed. Such an ending may have a field, charge in its bands, next to no gap or rearranged atoms, as about half of those in a test of junctions did. Our DFT code often warns that a k-mesh, which is shifted off Γ, lacks the crystal's symmetry. For 107 bulk crystals with that warning, the HSE06 gaps were within 0.1 eV of VASP's. Its effect on the slabs is untested. ", "warnings": ["The interface has rearranged, moving an atom of S in Cu₂CdSnS₄ by 1.9 Å. The work includes that, and another search could end elsewhere."]}, "run_times": ["structure search with the learned potential PET-MAD and D3 (192 atoms): 410 s on 16 vCPUs (Intel Xeon).", "r²SCAN+rVV10 potentials and edges of a bulk crystal in our DFT code (8 atoms): 5 s on 16 vCPUs (AMD EPYC).", "HSE06 band edges of a bulk crystal in our DFT code (8 atoms): 10 s on 16 vCPUs (AMD EPYC).", "r²SCAN+rVV10 relaxation of a slab in our DFT code, 7 runs (72 to 192 atoms): 136 to 1,206 s each on 16 vCPUs (AMD EPYC, Intel Xeon).", "r²SCAN+rVV10 single point of a slab in our DFT code, 3 runs (192 atoms): 267 to 453 s each on 60 vCPUs (AMD EPYC, Intel Xeon).", "r²SCAN+rVV10 single point of a slab in our DFT code, 4 runs (72 to 120 atoms): 61 to 141 s each on 16 vCPUs (AMD EPYC)."]}